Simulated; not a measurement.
{"material": "Pm-3m HoHg(110) on F-43m SiC(110)", "family": "metals on semiconductors and insulators", "design": {"substrate": "SiC", "film": "HoHg", "fit": 1}, "method": "One abrupt interface between two stoichiometric slabs in vacuum, at 0 K, with the film strained to the substrate. Indices are on the axes of each space group's standard setting. Each crystal was relaxed beforehand in r²SCAN+rVV10 in VASP. The learned potential PET-MAD ranked its faces and endings, and with D3 chose the arrangement, and but for magnetic metals and some other magnets set the film's thinning and inner displacements and each slab's far face, which DFT holds as they are. r²SCAN+rVV10 in our DFT code (PAW, 480 eV, dipole correction) relaxed up to 6 Å on each side of the interface, and the same atoms of each slab alone, for up to three pairs of endings. The values are those of the pair with the highest work of separation less the cost of its two cuts, which is the potential's less what the bare slabs gain in DFT. Band edges are those of the unstrained bulk crystals in HSE06, plus any spin–orbit shift from r²SCAN in VASP, lined up by the atoms' potentials in each slab's middle, and followed to the interface along any field there.", "check_against_measurements": {"summary": "The barriers were compared with published measurements on 249 pairs, whatever face was measured and with a pair's two barriers related by its measured gap, and were 0.45 eV off for electrons and 0.53 for holes (root mean square), with the largest misses on wide gaps. Their differences between two substrates under one metal beat predicting none, though for electrons only narrowly without the gaps of over 5 eV, but those between two metals on one substrate didn't: they were 0.44 eV off against 0.38, though 70% of those measured at 0.2 eV or more had the right sign. The works were compared with those of 62 pairs, mostly from liquid drops on ceramics or glass and then raised by 28% (the median by which the solid metals' calculated surface energies exceed their liquids' measured surface tensions), and were 0.76 J/m² too high on average, most of all on nitrides, SiC and diamond, and their differences were worse than predicting none (1.04 against 0.54 J/m²). The dipole is unchecked. Where two metals' barriers were calculated to differ by 0.65 eV or more, the measured difference was typically a third of that, so a ranking of metals is the calculation's, and may not hold in real contacts. The 25 electron barriers that were calculated at 0.6 eV or less, with 1.5 eV or more for holes, were 0.5 eV too low on average. About a fifth of the library was added after this comparison: most of its magnets, ordered alloys and semimetals, every crystal of over 24 atoms, and those with Pr, Nd or a noble gas. Eleven electron barriers with those metals, seven of them Cr's, were then 0.77 eV off, or 0.43 without Cr on BN, which was 2.2 eV too low. Three more were stopped unfinished.", "properties": {"electron barrier": {"bar": "missed, with an error in a change of substrate of 0.63 eV, against a bar of 0.40 and 1.31 for predicting no change", "least_change_taken_as_resolved": "0.65 eV"}, "hole barrier": {"bar": "missed, with an error in a change of substrate of 0.80 eV, against a bar of 0.40 and 1.71 for predicting no change", "least_change_taken_as_resolved": "0.8 eV"}}, "failed": {"a barrier's change between two metals on one substrate": "an error of 0.44 eV, against a bar of 0.40 and 0.38 for predicting no change", "work of separation": "an error in a change of 1.04 J/m², against a bar of 0.45 and 0.54 for predicting no change"}}, "known_limit": "Against measurements of liquid metals on crystals with a gap, this method's works of separation did worse than predicting no change. They are those of ideal, clean faces, and can be many times the measured ones, above all on diamond, SiC and nitrides. Where our DFT code holds a lanthanide's 4f shell in the core, it uses pslibrary's PAW files with an added f projector. That projector was set by agreement with VASP, so a repeat in VASP isn't wholly independent. Our DFT code often warns that a k-mesh, which is shifted off Γ, lacks the crystal's symmetry. For 107 bulk crystals with that warning, the HSE06 gaps were within 0.1 eV of VASP's. Its effect on the slabs is untested.", "warnings": ["The 4f electrons of Ho are held in the core, as for a trivalent atom, by pslibrary's PAW files with an added f projector that was set by agreement with VASP.", "Nothing tests how far the two crystals would react in time, or whether this interface could be grown. Other faces, endings or oxygen contents can give very different values."], "caution": "Some of these results are doubtful; see the notes after them.", "substrate": {"formula": "SiC", "space_group": "F-43m", "lattice_lengths_A": [4.35, 4.35, 4.35], "face": "(110)", "cells_in_the_ending": 1, "outer_planes_before_relaxing": "SiC, SiC at 1.5 Å", "on_the_relaxed_bare_face": "each element's outermost atom lies at a depth of 0.0 Å for C and 0.2 Å for Si", "hse06_gap_eV": 2.22, "r2scan_rvv10_gap_without_spin_orbit_coupling_eV": 1.68, "spin_orbit_coupling_included": false, "bare_ionisation_energy_eV": 6.72, "bare_electron_affinity_eV": 4.49}, "film": {"formula": "HoHg", "space_group": "Pm-3m", "lattice_lengths_A": [3.66, 3.66, 3.66], "face": "(110)", "cells_in_the_ending": 1, "outer_planes_before_relaxing": "HoHg, HoHg at 2.6 Å", "on_the_relaxed_bare_face": "each element's outermost atom lies at a depth of 0.0 Å for Ho and 0.0 Å for Hg", "note": "The lattice lengths are the unstrained crystal's, and the bare levels the strained film's.", "bare_work_function_eV": 3.77}, "fit": "2 cells of HoHg(110) on 3 of SiC(110), with [1-10] along [1-1-2], in 40.1 Å² and 92 atoms; the film is strained by +2.9% and +2.9% in the plane and −2.3% along its normal", "values": {"electron_barrier_eV": 0.58, "hole_barrier_eV": 1.64, "work_of_separation_J_per_m2": 2.85, "shortest_distance_across_A": 2.29, "interface_dipole_eV": -1.3}, "standard_errors": {}, "definitions": {"electron_barrier_eV": "The substrate's conduction edge less the Fermi level.", "hole_barrier_eV": "The Fermi level less the substrate's valence edge.", "work_of_separation_J_per_m2": "The energy to part the interface into two relaxed slabs, with the film still strained.", "shortest_distance_across_A": "The shortest distance between an atom of the substrate and one of the film.", "interface_dipole_eV": "How far joining raises the film's levels against the substrate's, from where a common vacuum level puts them."}, "search": ["the learned potential PET-MAD, with D3's dispersion, relaxed 32 placings, and has a work of separation of 2.66 J/m² for this one", "SiC ends, before relaxing and in one cell of its face, in SiC, SiC at 1.5 Å", "HoHg ends, before relaxing and in one cell of its face, in HoHg, HoHg at 2.6 Å", "the potential has no spin, and was given Y in place of Ho"], "other_endings": [], "bonding": "shortest distance across 2.29 Å (Ho–C, the film's atom first); contacts within 1.17 times their covalent radii and 0.7 Å of both atoms' shortest: Ho–C 7.5 per nm² at 2.29–3.00 Å, Hg–C 2.5 per nm² at 2.34 Å, Hg–Si 2.5 per nm² at 2.82 Å, Ho–Si 10.0 per nm² at 2.85–2.94 Å", "structure": {"cell_A": [[3.076, 4.35, 0.0], [-6.152, 4.35, 0.0], [0.0, 0.0, 43.2]], "symbols": "Si C Si C Si C Si C Si C Si C Si C Si C Si C Si C Si C Si C Si C Si C Si C Si C Si C Si C Si C Si C Si C Si C Si C Si C Si C Si C Si C Si C Si C Si C Si C Si C Si C Si C Si C Si C Ho Hg Ho Hg Ho Hg Ho Hg Ho Hg Ho Hg Ho Hg Ho Hg Ho Hg Ho Hg", "substrate_atoms": 72, "positions_from_the_learned_potential_A": [[-1.54, 6.3, 7.17], [-3.08, 5.48, 6.94], [-3.08, 4.35, 8.41], [-4.62, 3.29, 8.44], [-1.54, 6.52, 10.01], [-3.08, 5.43, 9.99], [-3.08, 4.35, 11.53], [-4.62, 3.27, 11.53], [-1.54, 6.53, 13.07], [-3.08, 5.44, 13.07], [-3.08, 4.35, 14.6], [-1.54, 7.61, 14.6], [-1.54, 6.53, 16.14], [-3.08, 5.44, 16.14], [-3.08, 4.35, 17.68], [-1.54, 7.61, 17.68], [-1.54, 6.52, 19.21], [-3.08, 5.43, 19.21], [-3.09, 4.34, 20.74], [-1.55, 7.6, 20.75], [-1.55, 6.49, 22.27], [-3.1, 5.42, 22.28], [-3.16, 4.25, 23.76], [-1.56, 7.5, 23.8], [-4.62, 6.3, 7.17], [-0.0, 1.13, 6.94], [-0.0, 0.0, 8.41], [1.54, 3.29, 8.44], [-4.62, 6.52, 10.01], [-0.0, 1.08, 9.99], [-0.0, 0.0, 11.53], [1.54, 3.27, 11.53], [-4.61, 6.53, 13.07], [0.0, 1.09, 13.07], [-6.15, 4.35, 14.6], [1.54, 3.26, 14.6], [1.54, 2.18, 16.14], [0.0, 1.09, 16.14], [-6.15, 4.35, 17.68], [1.54, 3.26, 17.68], [-4.61, 6.53, 19.22], [0.0, 1.09, 19.22], [-0.0, 0.0, 20.76], [1.54, 3.26, 20.75], [1.54, 2.19, 22.32], [0.01, 1.11, 22.32], [-3.04, 8.6, 23.75], [1.55, 3.27, 23.82], [-1.54, 1.95, 7.17], [-0.0, 5.48, 6.94], [-0.0, 4.35, 8.41], [-1.54, 3.29, 8.44], [-1.54, 2.17, 10.01], [-0.0, 5.43, 9.99], [-0.0, 4.35, 11.53], [-1.54, 3.27, 11.53], [-1.54, 2.18, 13.07], [0.0, 5.44, 13.07], [0.0, 4.35, 14.6], [-1.54, 3.26, 14.6], [-1.54, 2.18, 16.14], [0.0, 5.44, 16.14], [0.0, 4.35, 17.68], [-1.54, 3.26, 17.68], [-1.54, 2.18, 19.22], [0.0, 5.44, 19.21], [0.01, 4.35, 20.73], [-1.53, 3.27, 20.76], [-1.53, 2.21, 22.33], [0.02, 5.47, 22.25], [0.04, 4.34, 23.73], [-1.54, 3.36, 23.82], [1.47, 3.54, 36.22], [-1.61, 2.45, 36.26], [-0.06, 1.36, 33.69], [-0.07, 4.63, 33.7], [1.47, 3.54, 31.11], [-1.6, 2.45, 31.11], [-0.06, 1.35, 28.58], [-0.17, 4.66, 28.59], [1.42, 3.6, 26.12], [-1.5, 2.28, 25.9], [-1.61, 5.72, 36.22], [-4.68, 4.63, 36.26], [-3.14, 3.54, 33.69], [-3.15, 6.81, 33.7], [-1.6, 5.71, 31.11], [-4.68, 4.63, 31.11], [-3.07, 3.51, 28.48], [-3.02, 6.8, 28.57], [-1.59, 5.82, 25.67], [-4.66, 4.79, 26.11]], "relaxed_positions_A": [[-1.54, 6.3, 7.17], [-3.08, 5.48, 6.94], [-3.08, 4.35, 8.41], [-4.62, 3.29, 8.44], [-1.54, 6.52, 10.01], [-3.08, 5.43, 9.99], [-3.08, 4.35, 11.53], [-4.62, 3.27, 11.53], [-1.54, 6.53, 13.07], [-3.08, 5.44, 13.07], [-3.08, 4.35, 14.6], [-1.54, 7.61, 14.6], [-1.54, 6.53, 16.14], [-3.08, 5.44, 16.14], [-3.08, 4.35, 17.68], [-1.54, 7.61, 17.68], [-1.54, 6.52, 19.22], [-3.08, 5.43, 19.22], [-3.09, 4.34, 20.76], [-1.55, 7.6, 20.76], [-1.56, 6.48, 22.28], [-3.11, 5.42, 22.29], [-3.18, 4.25, 23.8], [-1.57, 7.48, 23.83], [-4.62, 6.3, 7.17], [-0.0, 1.13, 6.94], [-0.0, 0.0, 8.41], [1.54, 3.29, 8.44], [-4.62, 6.52, 10.01], [-0.0, 1.08, 9.99], [-0.0, 0.0, 11.53], [1.54, 3.27, 11.53], [-4.61, 6.53, 13.07], [0.0, 1.09, 13.07], [-6.15, 4.35, 14.6], [1.54, 3.26, 14.6], [1.54, 2.18, 16.14], [0.0, 1.09, 16.14], [-6.15, 4.35, 17.68], [1.54, 3.26, 17.68], [-4.61, 6.53, 19.22], [0.0, 1.09, 19.23], [-0.0, 0.01, 20.76], [1.54, 3.27, 20.76], [1.55, 2.19, 22.32], [0.01, 1.12, 22.33], [-3.04, 8.6, 23.75], [1.55, 3.28, 23.82], [-1.54, 1.95, 7.17], [-0.0, 5.48, 6.94], [-0.0, 4.35, 8.41], [-1.54, 3.29, 8.44], [-1.54, 2.17, 10.01], [-0.0, 5.43, 9.99], [-0.0, 4.35, 11.53], [-1.54, 3.27, 11.53], [-1.54, 2.18, 13.07], [0.0, 5.44, 13.07], [0.0, 4.35, 14.6], [-1.54, 3.26, 14.6], [-1.54, 2.18, 16.14], [0.0, 5.44, 16.14], [0.0, 4.35, 17.68], [-1.54, 3.26, 17.68], [-1.54, 2.18, 19.23], [0.0, 5.44, 19.21], [0.01, 4.36, 20.75], [-1.53, 3.27, 20.77], [-1.53, 2.22, 22.34], [0.02, 5.47, 22.27], [0.04, 4.35, 23.76], [-1.55, 3.37, 23.86], [1.51, 3.53, 36.13], [-1.56, 2.44, 36.17], [-0.02, 1.35, 33.6], [-0.03, 4.62, 33.6], [1.52, 3.53, 31.02], [-1.56, 2.44, 31.02], [-0.04, 1.32, 28.54], [-0.17, 4.58, 28.56], [1.48, 3.55, 26.09], [-1.49, 2.27, 25.93], [-1.56, 5.71, 36.13], [-4.64, 4.62, 36.17], [-3.09, 3.53, 33.6], [-3.1, 6.8, 33.6], [-1.56, 5.7, 31.02], [-4.63, 4.62, 31.02], [-3.06, 3.46, 28.42], [-3.04, 6.71, 28.52], [-1.58, 5.79, 25.64], [-4.64, 4.8, 26.14]], "largest_force_eV_per_A": 0.017}, "notes_on_the_results": {"warnings": ["Alone, the slab of SiC has states deep in its gap, as a face that isn't fully reconstructed does. Its bare levels, the dipole and the work may therefore be far from a real surface's, and so may the line-up where the crystals hardly bond."]}, "run_times": ["structure search with the learned potential PET-MAD and D3 (92 atoms): 251 s on 16 vCPUs (AMD EPYC).", "r²SCAN+rVV10 potentials and edges of a bulk crystal in our DFT code (2 atoms): 6 s on 16 vCPUs (Intel Xeon).", "HSE06 band edges of a bulk crystal in our DFT code (2 atoms): 8 s on 16 vCPUs (Intel Xeon).", "r²SCAN+rVV10 relaxation of a slab in our DFT code, 3 runs (20 to 92 atoms): 33 to 188 s each on 16 vCPUs (AMD EPYC, Intel Xeon).", "r²SCAN+rVV10 single point of a slab in our DFT code, 3 runs (20 to 92 atoms): 15 to 113 s each on 16 vCPUs (AMD EPYC)."]}